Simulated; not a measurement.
{"formula": "YMg3Pt2", "space_group": "Pmc2_1", "property": "Bader charges", "method": {"name": "r²SCAN, with Bader's analysis of the density", "program": "our DFT code", "known_error": "In our tests on over 100 crystals, our DFT code's and VASP's mean charges of an element differed by 0.01 e in the median, and by about 0.3 e at most, in perchlorates, where our DFT code's match a calculation with all the electrons."}, "notes": ["Sites are numbered by element in the order of the structure's list, and are given only where an element's atoms differ by 0.05 e or more.", "A Bader charge is not an oxidation state: in a salt it's usually smaller, and in an alloy it also counts how the atoms share the space.", "Our own script averages the atoms' charges, and gives any maximum of the density on a bond between two like atoms of a non-metal or metalloid to those atoms.", "Electrons between the atoms, as in an electride, count as an atom's unless the density has a maximum there.", "The values leave out spin–orbit coupling."], "values": {"mean_charges_e": {"Y": 1.7, "Mg": 1.51, "Pt": -3.12}, "charges_of_unlike_sites_e": {"Pt1": -3.21, "Pt2": -3.02}, "mean_basin_volumes_Å3": {"Y": 15.7, "Mg": 6.8, "Pt": 41.5}}, "structure": {"cell": {"a": 4.094, "b": 8.313, "c": 6.998}, "sites": [["Y", "2a", 0, 0.0879, 0], ["Mg", "2a", 0, 0.3196, 0.3933], ["Mg", "2b", 0.5, 0.2018, 0.6689], ["Mg", "2b", 0.5, 0.4242, 0.0682], ["Pt", "2a", 0, 0.3805, 0.7748], ["Pt", "2b", 0.5, 0.1157, 0.2934]], "relaxed_in": "r²SCAN", "starting_structure": "a guess, made by putting other elements into another crystal's structure, and relaxing or resizing it with learned potentials"}, "ground_state": {"method": "r²SCAN", "program": "our DFT code", "energy_above_hull_meV_per_atom": 1, "magnetic_order": "none"}, "run_times": {"this_property": ["Our DFT code, r²SCAN single point with Bader charges (12 atoms, 360 k-points): 57 s on 4 vCPUs (AMD EPYC)."]}}